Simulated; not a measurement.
{"reaction": "MoOCl4 + HOSiH2OSiH2OH → Mo(OSiH2OSiH2OH)(OH)Cl4", "site": "HOSiH2OSiH2OH stands for a pair of neighbouring silanols. The surface is silica.", "what": "Addition across Mo=O. It breaks H–O, and makes Mo–O and H–O.", "about": "In area-selective deposition, unwanted growth often starts at a few sites or flaws of the surface that should stay bare. This is one first reaction at such a site, of a precursor, a fragment of one, an inhibitor, a co-reactant or a by-product. The second reactant is a small molecule that stands for one site of a surface, and its other groups only cap the bonds that would go on into the solid. It's free in the gas, so it lacks the solid's stiffness, crowding and neighbouring sites, and a cap that bends round and binds can set a value or a trend. Each molecule is taken as a monomer, though some dimerise, as many of Al's do. The entropies and rates are those of two free molecules, so they don't give a chance of sticking to a surface. The reaction was listed by rule, so the same pair may react faster in another way, and its molecules may never have been made. A complex may be held by a cap, and needn't be the lowest. Formulas show which atoms were joined at the start, and no multiple bonds.", "method": {"program": "PySCF 2.15.1, in Gaussian basis sets with density fitting. Elements beyond Kr have scalar-relativistic core potentials, and lighter ones no relativity.", "search": "The learned potential OrbMol-v2 searched each molecule's shapes, conformers and spins. It sought the path from random guesses with the bonds half made, and by drawing the free molecules together, and followed each saddle down on both sides. Isomers of one complex are taken to interconvert freely.", "structures": "The lowest few forms of each molecule and the lowest path's saddles were relaxed in ωB97X-D3(BJ), in def2-TZVP with def2-SVP on C and H. So were that path's intermediates, and the reactants' complex and the deepest one where the potential binds them by over 34 kJ/mol, in one whole spin. That functional also gave the harmonic vibrations (by finite differences), the dipoles, the Mayer bond orders and the Hirshfeld charges, whose free atoms are spherical, spin-restricted Hartree–Fock ones. A structure that is marked as repeated is ωB97X-V's instead, as are its vibrations.", "energies": "Single points on those structures in def2-TZVPD, with no counterpoise correction. ωB97M-V is the main method, and each molecule has the spin that is lowest in it. Open shells are unrestricted, and so is a singlet saddle, pair's complex or molecule with a partly filled d shell, where ωB97X-D3(BJ) finds that lower. Those states were tested for stability only in that functional, from which the others start. The d⁰ molecules of Cr, Ru and Os were tested too, unless a doubt says otherwise, but are taken as open shells only where all four functionals prefer that by 8 kJ/mol or more, since exact exchange favours it. Other singlet molecules are restricted and untested. r²SCAN has no exact exchange, and usually puts barriers too low. Spin–orbit coupling is left out, but for the levels of free O, OH and halogen atoms, which are from separate first-order PBE0 runs in our DFT code.", "thermal_terms": "Ideal gases at 1 bar, of rigid rotors with unscaled harmonic vibrations, each in one conformer. The entropy of modes under about 100 cm⁻¹ is damped by Grimme's formula. All the methods share these terms.", "rates": "Transition-state theory from the free reactants over each saddle, with Eckart's tunnelling. That is in series with their meeting, as hard spheres 5 Å across, and with the products' parting, by detailed balance with such a meeting (or for a single product, with its falling apart at kT/h). They're forward rates, in the limit of high pressure, with any complex in a steady state. An error of 10 kJ/mol changes one eightfold at 300 °C. The shared entropies' error can be tenfold too, and isn't in the spread."}, "known_errors": ["Against measurements on small molecules, ωB97M-V missed three of our five marks. Its reaction enthalpies are off by 7 kJ/mol on average (8%) in 27 cases with no transition metal, which passed, and by 20 (24%) in 14 with one, which missed. Its 16 rates of abstraction are off threefold on average, which passed. Its 12 other rates are off twentyfold, and their changes between like cases by 106%, which missed. The worst are its only two of transition metals: Ti(NMe2)4 with NH3 is ten million times too slow, for no known reason, and Fe(CO)4 with H2, which changes spin, 20,000 times too fast. Its 20 activation energies are off by 7 kJ/mol (42%), which missed. In that order CCSD(T), which lacks that Ti case, is off by 6%, 16%, elevenfold, eightfold and 21%. Four more cases have no calculated rate. Nearly all the rates are of silanes and germanes, and none is of Mo, W, Ru, Rh or Ir, nor of an exchange between centres, a silylation, an addition to an oxo or a transfer of O.", "In 47 random cases with a rate, most of them small, a separate search from other random starts gave one over ten times higher in 1 (2%), by 300,000 times, and over ten times lower in 2.", "DFT refines only the potential's lowest saddle for a stage, unless that fails. ", "No site's model was checked against a measurement on a surface. So a small difference between two sites may be chance."], "molecules": {"MoOCl4": {"spin": "singlet", "charges_e": ["Mo +0.82"], "dipole_D": 0.01, "symmetry_number": 4}, "HOSiH2OSiH2OH": {"spin": "singlet", "reacting_bonds": ["H–O 0.97 Å, order 0.93"], "dipole_D": 2.44, "symmetry_number": 1}, "Mo(OSiH2OSiH2OH)(OH)Cl4": {"spin": "singlet", "reacting_bonds": ["Mo–O 1.82 Å, order 1.06", "H–O 1.02 Å, order 0.82"], "charges_e": ["Mo +0.85"], "dipole_D": 4.31, "symmetry_number": 1}}, "the_parted_bond_in_the_product": "H–O 3.12 Å, order 0.00", "reaction_enthalpy_at_298_K_kJ_mol": {"ωB97M-V": 17.7, "PW6B95-D3(BJ)": 6.2, "PBE0-D3(BJ)": 3.1, "r²SCAN-D4": -9.0, "range": "26.7 kJ/mol, 297% of their mean size", "signs": "differ"}, "of_which_zero_point_kJ_mol": 5.4, "reaction_entropy_at_298_K_J_mol_K": -204.7, "ωB97M-V_reaction_free_energy_at_1_bar_kJ_mol": {"100 °C": 94.3, "200 °C": 115.1, "300 °C": 135.7, "400 °C": 156.2}, "paths": [{"whole_spin": "singlet", "tries": 200, "path": "The lowest found. A lower one may exist.", "stages": [{"repeated": "So it was repeated in ωB97X-V, which gave any structure and vibrations here.", "saddle_between": "the reactants' complex and the product, by descents on the potential, whose saddle is like this one", "imaginary_mode_cm-1": "1159i", "enthalpy_over_the_free_reactants_at_298_K_kJ_mol": {"signs": "agree"}, "of_which_zero_point_kJ_mol": -6.2, "entropy_at_298_K_J_mol_K": -190.4, "parting": ["H–O 1.35 Å, order 0.27"], "forming": ["Mo–O 2.06 Å, order 0.63", "H–O 1.12 Å, order 0.61"], "charge_on_the_first_reactants_atoms_e": 0.1, "structure_Å": "Mo 0.00 0.00 0.00; Cl -0.14 1.76 1.45; Cl 1.28 -1.00 1.65; Cl 0.59 -1.81 -1.28; Cl 1.33 1.26 -1.29; O -1.56 0.25 -0.78; O 0.96 -4.47 0.96; H 1.36 -3.67 0.60; Si 0.16 -4.36 2.38; H 1.03 -3.82 3.46; H -0.30 -5.73 2.69; O -1.16 -3.39 2.28; Si -1.80 -1.91 2.38; H -3.27 -2.03 2.43; H -1.26 -1.17 3.54; O -1.48 -1.03 1.00; H -2.08 -0.40 -0.04"}]}], "rates": {"°C": [100, 200, 300, 400], "log10_rate_constant_cm3_per_molecule_and_s": {"ωB97M-V": [-29.6, -26.8, -24.9, -23.5], "PW6B95-D3(BJ)": [-27.5, -25.1, -23.5, -22.4], "PBE0-D3(BJ)": [-27.1, -24.8, -23.3, -22.2], "r²SCAN-D4": [-25.0, -23.2, -21.9, -21.0], "range": [4.6, 3.6, 3.0, 2.5]}, "ωB97M-V_log10_chance_per_collision": [-20.0, -17.2, -15.4, -14.1], "ωB97M-V_limited_at_300_°C_by": "a saddle", "ωB97M-V_tunnelling_factor_at_the_highest_saddle": [2.7, 1.8, 1.5, 1.3]}, "doubts": ["Some of these results are doubtful; see the notes after them."], "notes_on_the_results": {"doubts": ["The proton passes straight from the first OH. "]}, "run_times": ["search over shapes, conformers and spins, with the learned potential OrbMol-v2, 3 runs (6 to 17 atoms): 31 to 121 s each on 4 vCPUs (AMD EPYC, Intel Xeon).", "ωB97X-D3(BJ) relaxations and vibrations, and single points in four functionals, in PySCF, 2 runs (6 to 11 atoms): 267 to 326 s each on 8 vCPUs (AMD EPYC).", "ωB97X-D3(BJ) relaxations and vibrations, and single points in four functionals, in PySCF (17 atoms): 4,531 s on 16 vCPUs (AMD EPYC).", "search for a reaction's path, with the learned potential OrbMol-v2, 2 runs (17 atoms): 515 to 527 s each on 16 vCPUs (AMD EPYC).", "ωB97X-D3(BJ) saddle search and vibrations, and single points in four functionals, in PySCF (17 atoms): 3,865 s on 16 vCPUs (AMD EPYC).", "ωB97X-V saddle search and vibrations, and single points in four functionals, in PySCF (17 atoms): 3,118 s on 32 vCPUs (AMD EPYC)."]}